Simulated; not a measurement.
{"formula": "RbCaCuH4", "space_group": "P2_1/m", "property": "band gap", "method": {"name": "HSE06, without phonons or spin–orbit coupling, but for the values that name the coupling", "program": "dft", "known_error": "In our tests on 80 compounds of Cu or Ag, HSE06 missed the measured gap by 0.35 eV on average, and was usually too narrow."}, "notes": ["HSE06's band edges were sought on its k-mesh, at points where the ground state's bands lie at or near their edges, and where its own levels pointed to a narrower gap. So a place that symmetry doesn't fix is usually taken from those bands, and is only rough.", "Coordinates of k are in the reciprocal axes of the conventional cell."], "values": {"band_gap_eV": 3.7, "gap_type": "indirect", "valence_top_at": "near k = (0.5, 0.13, 0)", "conduction_bottom_at": "near k = (0.33, 0.34, −0.02)", "least_direct_gap_eV": 3.78, "least_direct_gap_at": "near k = (0.34, 0.31, −0.02)", "band_gap_with_spin_orbit_eV": 3.69}, "structure": {"cell": {"a": 5.227, "b": 5.381, "c": 7.696, "beta": 99.03}, "sites": [["Rb", "2e", 0.245, 0.25, 0.4032], ["Ca", "2e", 0.7172, 0.25, 0.9807], ["Cu", "2e", 0.1906, 0.25, 0.8222], ["H", "2e", 0.1881, 0.25, 0.0323], ["H", "2e", 0.9008, 0.25, 0.7156], ["H", "4f", 0.3681, 0.0136, 0.7874]], "relaxed_in": "r²SCAN", "starting_structure": "a guess, made by putting other elements into another crystal's structure, and relaxing or resizing it with learned potentials"}, "ground_state": {"method": "r²SCAN", "program": "dft", "energy_above_hull_meV_per_atom": 0, "band_gap_eV": 2.87, "magnetic_order": "none"}, "notes_on_the_results": {"notes": ["The gap with spin–orbit coupling is HSE06's, less the 0.01 eV that the coupling takes from the gap in r²SCAN on this structure."]}, "run_times": {"this_property": ["HSE06 single point with band energies (14 atoms, 54 k-points, bands at 9 k-points): 17 s on 16 vCPUs (AMD EPYC).", "r²SCAN+SOC single point with band energies (14 atoms, 48 k-points, with a search for the band edges over many further k-points): 11 s on 16 vCPUs (AMD EPYC).", "Together these used 7.5 vCPU-minutes.", "Of these, the runs added for a study of the band edges with spin–orbit coupling (methods run: r²SCAN+SOC) used 2.9 vCPU-minutes.", "A calculation may also rest on runs that weren't added for it."]}}